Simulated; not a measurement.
{"formula": "Na2MnH9", "space_group": "P-62m", "property": "effective masses", "method": {"name": "r²SCAN without spin–orbit coupling or phonons, as the bare bands' conductivity masses, averaged over each edge's carriers at 300 K", "program": "The DFT code and BoltzTraP2 26.3.1"}, "notes": ["A carrier's mass is the harmonic mean over directions.", "The distance to the next band is the least at one k-point, among the states within 0.1 eV of the edge.", "The remaining notes are on the crystal's structure and ground state.", "The gap in r²SCAN is typically 20 to 30% too narrow, by our tests."], "caution": "Some of these results are doubtful; see the notes after them.", "structure": {"cell": {"a": 8.295, "c": 4.863}, "sites": [["Na", "3f", 0.4018, 0, 0], ["Na", "3g", 0.735, 0, 0.5], ["Mn", "1a", 0, 0, 0], ["Mn", "2d", "1/3", "2/3", 0.5], ["H", "3f", 0.8175, 0, 0], ["H", "6i", 0.1332, 0, 0.219], ["H", "6k", 0.1409, 0.4973, 0.5], ["H", "12l", 0.2129, 0.6837, 0.2736]], "relaxed_in": "r²SCAN", "starting_structure": "a guess, made by putting other elements into a known structure and scaling its cell"}, "values": {"electron_mass_mₑ": 3.6, "electron_masses_by_direction_mₑ": {"in the ab plane": 5.6, "along c": 2.1}, "electron_density_of_states_mass_mₑ": 4.6, "effective_density_of_conduction_states_at_300_K_per_cm3": 2.5e+20, "conduction_bottom_at": "H", "distance_to_the_next_conduction_band_eV": 0.0, "hole_mass_mₑ": 5.6, "hole_masses_by_direction_mₑ": {"in the ab plane": 8.7, "along c": 3.3}, "hole_density_of_states_mass_mₑ": 5.5, "effective_density_of_valence_states_at_300_K_per_cm3": 3.3e+20, "valence_top_at": "A", "distance_to_the_next_valence_band_eV": 0.07}, "ground_state": {"method": "r²SCAN", "program": "dft", "energy_above_hull_meV_per_atom": 0, "magnetic_order": "none"}, "notes_on_the_results": {"on_the_method": {"known_error": "We have no test on bands as narrow as its electrons' and holes', whose masses depend strongly on the functional, and whose real carriers often hop as small polarons."}}, "run_times": {"this_property": ["r²SCAN single point with band energies, 5 runs (36 atoms, 45 k-points): from 10 s (bands at 25 k-points) to 40 s (bands at 320 k-points) on 16 vCPUs (Intel Xeon), summing to 1.7 min.", "BoltzTraP2, band interpolation and Boltzmann transport (36 atoms, 7 bands, 156 irreducible k-points): 5 s on 4 vCPUs (AMD EPYC).", "Together these used 28 vCPU-minutes."]}}